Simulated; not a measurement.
{"subject": "Segregation of O to the Σ13 (431)[-111] symmetric tilt boundary of Mo (bcc)", "series": ["Guests at the Σ13 (431)[-111] symmetric tilt boundary of Mo (bcc), in which the guest changes", "O at the grain boundaries of Mo (bcc), in which the boundary changes", "O at the Σ13 (431)[-111] symmetric tilt boundary of bcc metals, in which the host changes"], "method": "Plane-wave PAW r²SCAN, at a cutoff of 540 eV, with no spin–orbit coupling, zero-point energy or entropy. The periodic cell has 160 sites and one guest for every 1.01 nm² of the boundary, 10.3 Å from its images. Its size is fixed, and its second boundary, whose atoms are held, is 12.6 Å away. The learned potential PET-MAD proposed forms at the boundary from 137 starts. r²SCAN relaxed 21 of those forms, mostly the likeliest to be lowest. The perfect crystal, in a cell of 128 sites, was searched likewise. The starts had the guest both on sites and in holes, and an atom that it replaces goes to the perfect crystal. A guest beside a vacancy wasn't tried, and a large one may lie lower there. Relaxations ran to 0.015 eV/Å, looser than the program's default, on 4 k-points with a Gaussian smearing of 0.25 eV. Each energy is a single point on 24 k-points, at a smearing of 0.15 eV, with a search for lower electronic states, extrapolated to no smearing. In those the program solves a few k-points and interpolates to the rest, which isn't its default, and the search's trials take a coarser mesh. The other cells' meshes are about as dense. The other methods are such single points on r²SCAN's lowest structures, scaled to their own volume of Mo: PBEsol (510 eV, lengths × 0.9932) and RPBE (510 eV, lengths × 1.008). Neighbours are an element's atoms up to 1.25 times as far as its nearest. A segregation energy is a form's energy less that of the guest's lowest form in the perfect crystal, so a negative one means that the boundary binds it. Whether the guest would dissolve or precipitate isn't tested.", "known_errors": "In our tests on 14 cases in metals, twice the area moved the lowest segregation energy by 0.04 eV on average (6% of the mean size, and at most 0.20 eV), and the change in the work of separation by 0.05 eV on average (5% of the mean size, and at most 0.39 eV). Harder searches on other potentials found a form over 0.05 eV lower, in the bulk or at the boundary, in none of 40 random cases, and on the faces in 1 of 40.", "lab_check": "This sort missed its lab check, of segregation energies in metals. Differences between guests' enthalpies in one metal were off by 0.43 eV, or 139% of their measured size. The median of three of our higher-energy boundaries stood for a polycrystal. Ours is the lowest site's energy at 0 K, while a measurement is made hot, and averages over many sites.", "clean_boundary": {"method": "r²SCAN", "crystal": "bcc", "sigma": 13, "disorientation_deg": 27.8, "energy_J_m2": 1.931, "excess_volume_A": 0.25, "work_of_separation_J_m2": 4.53, "roomiest_hole_radius_A": 2.06, "roomiest_hole_radius_in_the_bulk_A": 1.76, "repeat_in_coincidence_cells": 1, "found_by": "A search of 2,399 trials on interatomic potentials, ranked by the learned PET-MAD, varied the grains' slide, the boundary's number of atoms and its repeat, at the crystal's composition. r²SCAN relaxed the lowest candidates, and this is the lowest of those that ended soundly, or the simplest that ties with it."}, "in_the_perfect_crystal": [{"form": "interstitial", "r²SCAN": {"nearest_site_of_the_clean_cell_A": 1.74, "guest_to_neighbours_A": {"Mo": [1.95, 1.96, 1.96, 1.96]}, "guest_Voronoi_volume_A3": 10.2, "largest_move_of_the_host_A": 0.21, "guest_Bader_charge_e": -1.24}}, {"form": "in place of Mo", "r²SCAN": {"site_without_the_guest": {"neighbours": "14 Mo at a mean 2.91 Å", "Voronoi_volume_A3": 15.6}, "guest_off_that_site_A": 1.3, "guest_to_neighbours_A": {"Mo": [2.03, 2.18, 2.18, 2.19, 2.19]}, "guest_Voronoi_volume_A3": 13.4, "largest_move_of_the_host_A": 0.18, "guest_Bader_charge_e": -1.2, "above_the_lowest_eV": 0.33}}], "at_the_boundary": [{"form": "interstitial, 0.8 Å from the plane", "such_places_per_nm2": 7.9, "r²SCAN": {"nearest_site_of_the_clean_cell_A": 1.86, "guest_to_neighbours_A": {"Mo": [2.06, 2.09, 2.09, 2.13, 2.14]}, "guest_Voronoi_volume_A3": 11.7, "largest_move_of_the_host_A": 0.2, "guest_Bader_charge_e": -1.24, "segregation_energy_eV": -2.27}}, {"form": "interstitial, 0.5 Å from the plane", "such_places_per_nm2": 7.9, "r²SCAN": {"nearest_site_of_the_clean_cell_A": 1.85, "guest_to_neighbours_A": {"Mo": [2.06, 2.14, 2.17, 2.18, 2.31]}, "guest_Voronoi_volume_A3": 11.5, "largest_move_of_the_host_A": 0.22, "guest_Bader_charge_e": -1.24, "segregation_energy_eV": -2.18}}, {"form": "interstitial, on the plane", "such_places_per_nm2": 7.9, "r²SCAN": {"nearest_site_of_the_clean_cell_A": 1.71, "guest_to_neighbours_A": {"Mo": [2.05, 2.06, 2.1, 2.2, 2.2]}, "guest_Voronoi_volume_A3": 11.4, "largest_move_of_the_host_A": 0.35, "guest_Bader_charge_e": -1.24, "segregation_energy_eV": -1.74}}, {"form": "interstitial, 1.2 Å from the plane", "such_places_per_nm2": 7.9, "r²SCAN": {"nearest_site_of_the_clean_cell_A": 1.48, "guest_to_neighbours_A": {"Mo": [2.06, 2.11, 2.11, 2.16, 2.22, 2.46]}, "guest_Voronoi_volume_A3": 10.7, "largest_move_of_the_host_A": 0.74, "guest_Bader_charge_e": -1.26, "segregation_energy_eV": -1.72}}, {"form": "interstitial, 1.8 Å from the plane", "such_places_per_nm2": 7.9, "r²SCAN": {"nearest_site_of_the_clean_cell_A": 1.31, "guest_to_neighbours_A": {"Mo": [2.06, 2.07, 2.19, 2.21, 2.25, 2.36]}, "guest_Voronoi_volume_A3": 10.9, "largest_move_of_the_host_A": 0.86, "guest_Bader_charge_e": -1.27, "segregation_energy_eV": -1.68}}, {"form": "in place of Mo, 0.6 Å from the plane (the tightest site)", "such_places_per_nm2": 7.9, "r²SCAN": {"site_without_the_guest": {"neighbours": "10 Mo at a mean 2.78 Å", "Voronoi_volume_A3": 15.5}, "guest_off_that_site_A": 1.45, "guest_to_neighbours_A": {"Mo": [2.08, 2.09, 2.12, 2.22, 2.24]}, "guest_Voronoi_volume_A3": 12.9, "largest_move_of_the_host_A": 0.31, "guest_Bader_charge_e": -1.24, "segregation_energy_eV": -1.67}}, {"form": "interstitial, 0.6 Å from the plane", "such_places_per_nm2": 7.9, "r²SCAN": {"nearest_site_of_the_clean_cell_A": 1.64, "guest_to_neighbours_A": {"Mo": [1.94, 1.97, 2.0, 2.06]}, "guest_Voronoi_volume_A3": 12.0, "largest_move_of_the_host_A": 0.33, "guest_Bader_charge_e": -1.21, "segregation_energy_eV": -1.64}}, {"form": "interstitial, 0.9 Å from the plane", "such_places_per_nm2": 7.9, "r²SCAN": {"nearest_site_of_the_clean_cell_A": 1.54, "guest_to_neighbours_A": {"Mo": [1.99, 2.01, 2.11, 2.14, 2.17]}, "guest_Voronoi_volume_A3": 11.1, "largest_move_of_the_host_A": 0.46, "guest_Bader_charge_e": -1.26, "segregation_energy_eV": -1.63}}, {"form": "interstitial, 2.1 Å from the plane", "such_places_per_nm2": 7.9, "r²SCAN": {"nearest_site_of_the_clean_cell_A": 1.42, "guest_to_neighbours_A": {"Mo": [2.05, 2.07, 2.08, 2.15, 2.26]}, "guest_Voronoi_volume_A3": 11.6, "largest_move_of_the_host_A": 0.82, "guest_Bader_charge_e": -1.24, "segregation_energy_eV": -1.49}}, {"form": "interstitial, 0.7 Å from the plane", "such_places_per_nm2": 7.9, "r²SCAN": {"nearest_site_of_the_clean_cell_A": 1.66, "guest_to_neighbours_A": {"Mo": [1.97, 1.98, 2.05, 2.09, 2.2]}, "guest_Voronoi_volume_A3": 10.7, "largest_move_of_the_host_A": 0.39, "guest_Bader_charge_e": -1.27, "segregation_energy_eV": -1.34}}, {"form": "off its site, 1.4 Å from the plane, with one Mo site left empty 1.6 Å away", "such_places_per_nm2": 7.9, "r²SCAN": {"site_without_the_guest": {"neighbours": "9 Mo at a mean 2.78 Å", "Voronoi_volume_A3": 16.4}, "guest_off_that_site_A": 1.58, "guest_to_neighbours_A": {"Mo": [2.03, 2.1, 2.12, 2.21, 2.23]}, "guest_Voronoi_volume_A3": 12.7, "largest_move_of_the_host_A": 0.37, "guest_Bader_charge_e": -1.24, "segregation_energy_eV": -1.24}}, {"form": "interstitial, 2.7 Å from the plane", "such_places_per_nm2": 7.9, "r²SCAN": {"nearest_site_of_the_clean_cell_A": 1.2, "guest_to_neighbours_A": {"Mo": [2.1, 2.12, 2.12, 2.21, 2.24, 2.27]}, "guest_Voronoi_volume_A3": 10.8, "largest_move_of_the_host_A": 1.08, "guest_Bader_charge_e": -1.26, "segregation_energy_eV": -0.86}}, {"form": "interstitial, 2.7 Å from the plane", "such_places_per_nm2": 7.9, "r²SCAN": {"nearest_site_of_the_clean_cell_A": 1.34, "guest_to_neighbours_A": {"Mo": [2.05, 2.06, 2.12, 2.13, 2.23, 2.37]}, "guest_Voronoi_volume_A3": 10.5, "largest_move_of_the_host_A": 0.92, "guest_Bader_charge_e": -1.27, "segregation_energy_eV": -0.84}}, {"form": "interstitial, 1.5 Å from the plane", "such_places_per_nm2": 7.9, "r²SCAN": {"nearest_site_of_the_clean_cell_A": 1.43, "guest_to_neighbours_A": {"Mo": [1.95, 1.97, 2.09, 2.11, 2.14]}, "guest_Voronoi_volume_A3": 10.5, "largest_move_of_the_host_A": 0.56, "guest_Bader_charge_e": -1.27, "segregation_energy_eV": -0.82}}, {"form": "interstitial, 2.5 Å from the plane", "such_places_per_nm2": 7.9, "r²SCAN": {"nearest_site_of_the_clean_cell_A": 1.2, "guest_to_neighbours_A": {"Mo": [2.02, 2.03, 2.07, 2.13]}, "guest_Voronoi_volume_A3": 11.9, "largest_move_of_the_host_A": 0.96, "guest_Bader_charge_e": -1.22, "segregation_energy_eV": -0.79}}, {"form": "interstitial, 2.1 Å from the plane", "such_places_per_nm2": 7.9, "r²SCAN": {"nearest_site_of_the_clean_cell_A": 1.39, "guest_to_neighbours_A": {"Mo": [1.92, 1.93, 2.15, 2.17, 2.3]}, "guest_Voronoi_volume_A3": 11.5, "largest_move_of_the_host_A": 0.55, "guest_Bader_charge_e": -1.25, "segregation_energy_eV": -0.63}}, {"form": "interstitial, 3.4 Å from the plane", "such_places_per_nm2": 7.9, "r²SCAN": {"nearest_site_of_the_clean_cell_A": 1.25, "guest_to_neighbours_A": {"Mo": [2.03, 2.06, 2.15, 2.18, 2.33, 2.35]}, "guest_Voronoi_volume_A3": 10.6, "largest_move_of_the_host_A": 0.88, "guest_Bader_charge_e": -1.26, "segregation_energy_eV": -0.57}}], "lowest_form": {"segregation_energy_eV": {"r²SCAN": -2.27, "PBEsol": -2.21, "RPBE": -2.06}, "agreement": "The methods agree on the sign. In r²SCAN, PBEsol and RPBE the boundary binds the guest. They span 0.21 eV, or 9% of the largest."}, "cohesion": {"method": "The cell is parted at the weakest cut that was found for the clean boundary (others may be as weak) by 13 Å of vacuum, with a dipole correction, and relaxed. The change in the work of separation is the guest's energy on the faces less that in its lowest form at the boundary (Rice and Wang's measure), so a positive one strengthens it and a negative one embrittles it. This is ideal brittle parting, with no plasticity, and it matters only as far as the guest gathers there. r²SCAN relaxed 13 of the potential's forms on the faces.", "lab_check": "This sort passed its lab check, of the sign of a guest's effect on cohesion in metals. Most of those measurements are loose, and the size of the change is unchecked.", "with_the_guest_in_its_lowest_form_on_or_just_under_either_face": {"form": "added, 0.5 Å beyond the outermost plane of a face", "r²SCAN": {"guest_to_neighbours_A": {"Mo": [2.0, 2.05, 2.08]}, "largest_move_of_the_host_A": 0.11, "guest_Bader_charge_e": -1.14, "change_in_work_function_eV": 0.01, "segregation_energy_eV": -4.2}, "change_in_work_of_separation_eV_per_guest": {"r²SCAN": -1.93, "PBEsol": -1.91, "RPBE": -2.07}, "at_this_coverage": {"r²SCAN": {"J_m2": -0.31, "percent_of_the_clean_work": -6.7}}, "agreement": "The methods agree on the sign. In r²SCAN, PBEsol and RPBE it lowers the work of separation of the boundary. They span 0.16 eV, or 8% of the largest."}, "with_the_guest_left_where_that_cut_finds_it": {"form": "added, 1.1 Å beyond the outermost plane of a face", "r²SCAN": {"guest_to_neighbours_A": {"Mo": [2.01, 2.03, 2.1]}, "largest_move_of_the_host_A": 0.19, "guest_Bader_charge_e": -1.14, "change_in_work_function_eV": 0.09, "segregation_energy_eV": -4.1}, "change_in_work_of_separation_eV_per_guest": {"r²SCAN": -1.82, "PBEsol": -1.81, "RPBE": -1.98}, "at_this_coverage": {"r²SCAN": {"J_m2": -0.29, "percent_of_the_clean_work": -6.4}}, "agreement": "The methods agree on the sign. In r²SCAN, PBEsol and RPBE it lowers the work of this parting, which isn't the easiest. They span 0.17 eV, or 9% of the largest."}}, "structure": {"about": "The lowest form at the boundary, relaxed in r²SCAN, in Å, from the guest outwards. The boundary is normal to z.", "cell": [[10.915, 0.0, 0.0], [-4.548, 9.276, 0.0], [0.0, 0.0, 25.211]], "atoms": "O 0.00 0.00 0.00; Mo -1.33 1.17 1.06; Mo 1.54 1.05 0.95; Mo -0.19 -1.37 1.57; Mo -0.61 1.48 -1.41; Mo 0.21 -1.09 -1.83; Mo 2.22 1.57 -1.41; Mo -1.00 -3.08 -0.16; Mo -2.58 -1.08 -1.78; Mo 2.58 -1.39 1.60; Mo 1.74 -3.04 -0.15; Mo 0.68 0.41 3.42; Mo 2.95 -1.01 -1.70; Mo -2.93 -1.35 1.57; Mo 0.68 3.68 0.09; Mo -3.28 1.51 -1.38; Mo 1.15 0.68 -3.73; Mo -0.26 2.91 2.69; Mo -2.06 0.40 3.43; Mo -1.58 0.68 -3.73; Mo -2.05 3.69 0.10; Mo -3.97 1.07 0.98; Mo 4.22 1.05 0.96; Mo 0.21 3.22 -3.08; Mo 0.71 -3.90 2.17; Mo 1.03 -3.64 -2.49; Mo -1.14 -2.10 4.01; Mo 2.48 2.91 2.70; Mo -0.72 -1.80 -4.28; Mo -1.71 -3.65 -2.49; Mo 1.59 -2.10 4.01; Mo -3.72 -3.06 -0.16; Mo 3.41 0.41 3.40; Mo -2.01 -3.90 2.17; Mo 3.40 3.67 0.13; Mo -3.01 2.94 2.72; Mo 2.02 -1.79 -4.26; Mo -2.50 3.22 -3.09; Mo 2.96 3.23 -3.11; Mo 4.47 -3.06 -0.16; Mo 3.88 0.68 -3.73; Mo 3.44 -3.92 2.17; Mo 5.26 -1.36 1.57; Mo -4.32 0.69 -3.74; Mo -3.46 -1.78 -4.25; Mo -1.16 2.19 5.21; Mo 3.75 -3.64 -2.48; Mo 1.57 2.19 5.21; Mo -4.78 0.41 3.41; Mo -0.22 -0.33 5.88; Mo -3.86 -2.10 4.01; Mo 5.64 -1.01 -1.69; Mo -4.77 3.68 0.11; Mo -0.70 2.50 -5.55; Mo 0.22 -0.01 -6.16; Mo 4.33 -2.10 4.02; Mo -6.01 1.54 -1.39; Mo 2.51 -0.33 5.88; Mo 2.03 2.50 -5.55; Mo -0.23 -4.59 4.62; Mo 0.21 -4.28 -4.94; Mo -2.95 -0.33 5.88; Mo 4.74 -1.78 -4.24; Mo -2.51 0.00 -6.17; Mo 2.96 -0.01 -6.16; Mo -3.89 2.19 5.21; Mo -5.22 3.23 -3.10; Mo -5.71 2.92 2.70; Mo 2.51 -4.60 4.61; Mo -3.43 2.50 -5.55; Mo -2.52 -4.28 -4.94; Mo 0.66 -2.82 6.47; Mo 4.30 2.19 5.21; Mo -2.95 -4.60 4.61; Mo 2.94 -4.28 -4.93; Mo 1.11 -2.49 -6.75; Mo -2.07 -2.82 6.47; Mo -1.62 -2.49 -6.76; Mo 6.17 -3.91 2.18; Mo 3.39 -2.82 6.47; Mo 6.48 -3.65 -2.49; Mo 0.68 1.45 7.68; Mo 5.23 -0.33 5.88; Mo -5.23 -0.01 -6.16; Mo -2.05 1.45 7.68; Mo -0.24 3.95 7.07; Mo 3.84 -2.49 -6.75; Mo 1.10 1.79 -8.01; Mo 5.24 -4.60 4.62; Mo -1.62 1.79 -8.01; Mo 2.49 3.95 7.07; Mo 3.40 1.45 7.68; Mo -1.12 -1.06 8.38; Mo 0.22 4.28 -7.41; Mo 1.60 -1.06 8.38; Mo -2.97 3.96 7.07; Mo 5.66 -4.28 -4.93; Mo -6.16 2.50 -5.56; Mo -0.70 -0.71 -8.61; Mo 2.03 -0.71 -8.61; Mo -2.50 4.28 -7.41; Mo 2.95 4.27 -7.42; Mo 3.83 1.79 -8.01; Mo -4.78 1.45 7.68; Mo -3.85 -1.06 8.38; Mo -4.35 1.79 -8.01; Mo -3.43 -0.71 -8.61; Mo 6.12 -2.82 6.47; Mo 4.33 -1.06 8.38; Mo -0.27 -3.52 8.90; Mo 6.56 -2.49 -6.75; Mo 0.21 -3.21 -9.22; Mo 4.76 -0.71 -8.61; Mo 2.46 -3.52 8.90; Mo -5.70 3.96 7.07; Mo -3.00 -3.52 8.90; Mo -5.23 4.28 -7.42; Mo -2.52 -3.21 -9.22; Mo -1.17 3.20 9.51; Mo -0.14 0.80 10.12; Mo 1.56 3.20 9.51; Mo 2.94 -3.21 -9.22; Mo 2.59 0.80 10.12; Mo 0.18 1.11 -10.44; Mo -2.87 0.80 10.12; Mo -0.68 3.56 -9.93; Mo 2.05 3.56 -9.93; Mo -3.90 3.20 9.51; Mo -2.55 1.11 -10.44; Mo 5.19 -3.52 8.90; Mo 2.91 1.11 -10.44; Mo -3.40 3.56 -9.93; Mo 0.68 -1.83 10.94; Mo 1.11 -1.44 -11.05; Mo -1.62 -1.44 -11.05; Mo -2.05 -1.83 10.94; Mo 5.67 -3.21 -9.22; Mo -5.60 0.80 10.12; Mo 3.40 -1.83 10.94; Mo -5.28 1.11 -10.44; Mo 3.83 -1.44 -11.05; Mo -4.35 -1.44 -11.05; Mo -6.62 3.20 9.51; Mo -1.29 -4.38 11.22; Mo 1.44 -4.38 11.22; Mo -6.13 3.56 -9.93; Mo -0.60 -3.84 -11.66; Mo 2.13 -3.84 -11.66; Mo -0.83 0.26 12.45; Mo 1.90 0.26 12.45; Mo 6.13 -1.83 10.94; Mo -3.32 -3.84 -11.66; Mo 4.17 -4.38 11.22; Mo 1.13 2.80 -12.48; Mo -1.60 2.80 -12.48; Mo -3.56 0.26 12.45; Mo 4.86 -3.84 -11.66; Mo 4.63 0.26 12.45; Mo 3.86 2.80 -12.48; Mo -4.33 2.80 -12.48; Mo 6.90 -4.38 11.22"}, "run_times": ["relaxations with the learned potential PET-MAD, which propose the guest's sites, 3 runs (128 to 160 atoms): 91 to 318 s each on 16 vCPUs (AMD EPYC, Intel Xeon).", "r²SCAN relaxation, 5 runs (128 to 129 atoms): 162 to 527 s each on 8 vCPUs (AMD EPYC).", "r²SCAN single point, with a search for lower electronic states, in the DFT code, 24 runs (128 to 161 atoms): 36 to 90 s each on one H200.", "PBEsol stresses of the perfect crystal, for its lattice, in the DFT code (1 atoms): 5 s on 16 vCPUs (AMD EPYC).", "PBEsol single point, with a search for lower electronic states, in the DFT code (129 atoms): 242 s on 16 vCPUs (AMD EPYC).", "PBEsol single point, with a search for lower electronic states, in the DFT code, 6 runs (128 to 161 atoms): 28 to 49 s each on one H200.", "RPBE stresses of the perfect crystal, for its lattice, in the DFT code (1 atoms): 4 s on 16 vCPUs (AMD EPYC).", "RPBE single point, with a search for lower electronic states, in the DFT code (129 atoms): 234 s on 16 vCPUs (AMD EPYC).", "RPBE single point, with a search for lower electronic states, in the DFT code, 6 runs (128 to 161 atoms): 29 to 49 s each on one H200.", "r²SCAN relaxation, 31 runs (160 to 161 atoms): 376 to 919 s each on 16 vCPUs (AMD EPYC, Intel Xeon).", "r²SCAN single point, with a search for lower electronic states, in the DFT code (160 atoms): 2,049 s on 16 vCPUs (AMD EPYC).", "r²SCAN relaxation, 17 runs (160 to 161 atoms): 15 to 34 s each on one H200."]}